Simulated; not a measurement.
{"material": "P6₃mc CdSe(11-20) on Fm-3m MgS(100)", "family": "junctions of semiconductors and insulators", "design": {"substrate": "MgS", "film": "CdSe", "fit": 1}, "method": "One abrupt interface between two stoichiometric slabs in vacuum, at 0 K, with the film strained to the substrate. Indices are on the axes of each space group's standard setting. Each crystal was relaxed beforehand in r²SCAN+rVV10 in VASP. The learned potential PET-MAD ranked its faces and endings, and with D3 chose the arrangement, and but for magnetic metals and some other magnets set the film's thinning and inner displacements and each slab's far face, which DFT holds as they are. r²SCAN+rVV10 in our DFT code (PAW, 480 eV, dipole correction) relaxed up to 6 Å on each side of the interface, and the same atoms of each slab alone, for up to three pairs of endings. The values are those of the pair with the highest work of separation less the cost of its two cuts, which is the potential's less what the bare slabs gain in DFT. Band edges are those of the unstrained bulk crystals in HSE06, plus any spin–orbit shift from r²SCAN in VASP, lined up by the atoms' potentials in each slab's middle, and followed to the interface along any field there.", "check_against_measurements": {"summary": "The valence offsets were compared with published measurements on 103 pairs, whatever face was measured, and the conduction offsets on 40, many of them derived from measured gaps. They were 0.91 and 0.93 eV off (root mean square). Half of the valence offsets were within 0.38 eV, but 19 missed by over 1 eV, and the worst by 3.9 eV. Sorted afterwards, those with a face that is said to be made neutral by a partly filled plane, or with a warning of a field, did no better than predicting no change, and those with a gap of over 6 eV were about 1.2 eV off. The work and the dipole are unchecked. About a fifth of the library was added after this comparison: most of its magnets, ordered alloys and semimetals, every crystal of over 24 atoms, and those with Pr, Nd or a noble gas.", "properties": {"valence offset": {"bar": "missed, with a mean error in a change of 0.92 eV, against a bar of 0.35 and 1.76 for predicting no change", "least_change_taken_as_resolved": "0.95 eV"}, "conduction offset": {"bar": "missed, with a mean error in a change of 0.70 eV, against a bar of 0.35 and 1.42 for predicting no change", "least_change_taken_as_resolved": "0.95 eV"}}}, "known_limit": "Our DFT code often warns that a k-mesh, which is shifted off Γ, lacks the crystal's symmetry. For 107 bulk crystals with that warning, the HSE06 gaps were within 0.1 eV of VASP's. Its effect on the slabs is untested.", "warnings": ["Nothing tests how far the two crystals would react in time, or whether this interface could be grown. Other faces, endings or oxygen contents can give very different values."], "substrate": {"formula": "MgS", "space_group": "Fm-3m", "lattice_lengths_A": [5.18, 5.18, 5.18], "face": "(100)", "cells_in_the_ending": 1, "outer_planes_before_relaxing": "MgS, MgS at 2.6 Å", "on_the_relaxed_bare_face": "each element's outermost atom lies at a depth of 0.0 Å for S and 0.2 Å for Mg", "hse06_gap_eV": 3.83, "r2scan_rvv10_gap_without_spin_orbit_coupling_eV": 3.46, "spin_orbit_coupling_included": false, "bare_ionisation_energy_eV": 6.0, "bare_electron_affinity_eV": 2.17}, "film": {"formula": "CdSe", "space_group": "P6_3mc", "lattice_lengths_A": [4.328, 4.328, 7.049], "face": "(11-20)", "cells_in_the_ending": 1, "outer_planes_before_relaxing": "Cd₂Se₂, Cd₂Se₂ at 2.2 Å", "on_the_relaxed_bare_face": "each element's outermost atom lies at a depth of 0.0 Å for Se and 0.7 Å for Cd", "note": "The lattice lengths are the unstrained crystal's, and the bare levels the strained film's.", "hse06_gap_eV": 1.46, "r2scan_rvv10_gap_without_spin_orbit_coupling_eV": 1.08, "spin_orbit_coupling_included": true, "bare_ionisation_energy_eV": 6.14, "bare_electron_affinity_eV": 4.68}, "fit": "1 cell of CdSe(11-20) on 4 of MgS(100), with [1-100] along [011], in 53.7 Å² and 100 atoms; the film is strained by +3.9% and −2.3% in the plane and −0.5% along its normal", "values": {"valence_offset_eV": 0.29, "conduction_offset_eV": -2.09, "work_of_separation_J_per_m2": 0.37, "shortest_distance_across_A": 2.77, "interface_dipole_eV": 0.43, "alignment": "straddling (type I), with the lower conduction edge in CdSe and the higher valence edge in CdSe"}, "standard_errors": {}, "definitions": {"valence_offset_eV": "The film's valence edge less the substrate's.", "conduction_offset_eV": "The film's conduction edge less the substrate's.", "work_of_separation_J_per_m2": "The energy to part the interface into two relaxed slabs, with the film still strained.", "shortest_distance_across_A": "The shortest distance between an atom of the substrate and one of the film.", "interface_dipole_eV": "How far joining raises the film's levels against the substrate's, from where a common vacuum level puts them."}, "search": ["the learned potential PET-MAD, with D3's dispersion, relaxed 32 placings, and has a work of separation of 0.41 J/m² for this one", "MgS ends, before relaxing and in one cell of its face, in MgS, MgS at 2.6 Å", "CdSe ends, before relaxing and in one cell of its face, in Cd₂Se₂, Cd₂Se₂ at 2.2 Å"], "other_endings": [], "bonding": "shortest distance across 2.77 Å (Se–Mg, the film's atom first); contacts within 1.17 times their covalent radii and 0.7 Å of both atoms' shortest: Se–Mg 3.7 per nm² at 2.77 Å", "structure": {"cell_A": [[7.326, 0.0, 0.0], [0.0, 7.326, 0.0], [0.0, 0.0, 53.76]], "symbols": "Mg S Mg S Mg S Mg S Mg S Mg S Mg S Mg S Mg S Mg S Mg S Mg S Mg S Mg S Mg S Mg S Mg S Mg S Mg S Mg S Mg S Mg S Mg S Mg S Mg S Mg S Mg S Mg S Cd Cd Se Se Cd Cd Se Se Cd Cd Se Se Cd Cd Se Se Cd Cd Se Se Cd Cd Se Se Cd Cd Se Se Cd Cd Se Se Cd Cd Se Se Cd Cd Se Se Cd Cd Se Se", "substrate_atoms": 56, "positions_from_the_learned_potential_A": [[3.66, 3.66, 7.1], [1.83, 1.83, 6.92], [1.83, 1.83, 9.53], [7.33, 3.66, 9.61], [0.0, 0.0, 12.17], [1.83, 1.83, 12.17], [1.83, 1.83, 14.76], [3.66, 0.0, 14.76], [0.0, 0.0, 17.35], [1.83, 1.83, 17.35], [1.84, 1.84, 19.98], [7.32, 0.01, 19.95], [0.03, 0.04, 22.58], [1.84, 1.85, 22.58], [3.66, 7.32, 7.1], [1.83, 5.49, 6.92], [1.83, 5.49, 9.53], [7.33, 7.32, 9.61], [0.0, 3.66, 12.17], [1.83, 5.49, 12.17], [1.83, 5.49, 14.76], [3.66, 3.66, 14.76], [0.0, 3.66, 17.35], [1.83, 5.49, 17.35], [1.83, 5.5, 19.98], [7.32, 3.65, 19.9], [0.05, 3.65, 22.36], [1.83, 5.51, 22.58], [7.32, 3.66, 7.1], [5.49, 1.83, 6.92], [5.49, 1.83, 9.53], [3.66, 3.66, 9.61], [3.66, 0.0, 12.17], [5.49, 1.83, 12.17], [5.49, 1.83, 14.76], [7.33, 0.0, 14.76], [3.66, 0.0, 17.35], [5.49, 1.83, 17.35], [5.48, 1.83, 19.96], [3.67, 7.32, 19.9], [3.61, 7.31, 22.36], [5.45, 1.83, 22.58], [7.32, 7.32, 7.1], [5.49, 5.49, 6.92], [5.49, 5.49, 9.53], [3.66, 7.32, 9.61], [3.66, 3.66, 12.17], [5.49, 5.49, 12.17], [5.49, 5.49, 14.76], [7.33, 3.66, 14.76], [3.66, 3.66, 17.35], [5.49, 5.49, 17.35], [5.51, 5.49, 19.96], [3.67, 3.67, 19.95], [3.63, 3.7, 22.58], [5.54, 5.49, 22.58], [6.29, 5.23, 46.16], [4.69, 1.57, 46.16], [6.84, 0.32, 46.84], [4.14, 3.98, 46.84], [3.04, 4.84, 44.62], [0.62, 1.18, 44.62], [3.1, 0.23, 44.54], [0.56, 3.89, 44.54], [6.71, 4.86, 42.37], [4.28, 1.2, 42.36], [6.74, 0.22, 42.42], [4.24, 3.88, 42.42], [3.05, 4.83, 40.26], [0.6, 1.17, 40.25], [3.06, 0.19, 40.25], [0.59, 3.85, 40.26], [6.71, 4.83, 38.1], [4.26, 1.17, 38.1], [6.73, 0.19, 38.1], [4.25, 3.85, 38.1], [3.05, 4.83, 35.95], [0.6, 1.17, 35.95], [3.06, 0.19, 35.95], [0.59, 3.85, 35.95], [6.71, 4.83, 33.8], [4.26, 1.17, 33.79], [6.73, 0.19, 33.79], [4.25, 3.85, 33.8], [3.05, 4.83, 31.64], [0.6, 1.17, 31.64], [3.06, 0.19, 31.64], [0.59, 3.85, 31.64], [6.68, 4.81, 29.5], [4.31, 1.14, 29.5], [6.78, 0.17, 29.49], [4.2, 3.83, 29.49], [2.83, 4.89, 27.47], [0.84, 1.22, 27.47], [3.25, 0.19, 27.27], [0.41, 3.85, 27.27], [6.06, 5.09, 25.49], [4.92, 1.42, 25.49], [7.1, 0.09, 25.31], [3.88, 3.75, 25.31]], "relaxed_positions_A": [[3.66, 3.66, 7.1], [1.83, 1.83, 6.92], [1.83, 1.83, 9.53], [7.33, 3.66, 9.61], [0.0, 0.0, 12.17], [1.83, 1.83, 12.17], [1.83, 1.83, 14.76], [3.66, 0.0, 14.76], [0.0, 0.0, 17.35], [1.83, 1.83, 17.35], [1.84, 1.83, 19.99], [7.32, 0.01, 19.96], [0.03, 0.04, 22.58], [1.84, 1.84, 22.59], [3.66, 7.32, 7.1], [1.83, 5.49, 6.92], [1.83, 5.49, 9.53], [7.33, 7.32, 9.61], [0.0, 3.66, 12.17], [1.83, 5.49, 12.17], [1.83, 5.49, 14.76], [3.66, 3.66, 14.76], [0.0, 3.66, 17.35], [1.83, 5.49, 17.35], [1.82, 5.5, 19.99], [7.32, 3.65, 19.92], [0.05, 3.65, 22.37], [1.83, 5.51, 22.59], [7.32, 3.66, 7.1], [5.49, 1.83, 6.92], [5.49, 1.83, 9.53], [3.66, 3.66, 9.61], [3.66, 0.0, 12.17], [5.49, 1.83, 12.17], [5.49, 1.83, 14.76], [7.33, 0.0, 14.76], [3.66, 0.0, 17.35], [5.49, 1.83, 17.35], [5.48, 1.83, 19.96], [3.67, 7.32, 19.92], [3.62, 7.31, 22.37], [5.45, 1.83, 22.6], [7.32, 7.32, 7.1], [5.49, 5.49, 6.92], [5.49, 5.49, 9.53], [3.66, 7.32, 9.61], [3.66, 3.66, 12.17], [5.49, 5.49, 12.17], [5.49, 5.49, 14.76], [7.33, 3.66, 14.76], [3.66, 3.66, 17.35], [5.49, 5.49, 17.35], [5.51, 5.49, 19.96], [3.67, 3.67, 19.96], [3.63, 3.7, 22.58], [5.55, 5.49, 22.6], [6.29, 5.23, 46.18], [4.69, 1.57, 46.18], [6.84, 0.32, 46.86], [4.15, 3.99, 46.86], [3.04, 4.84, 44.64], [0.62, 1.18, 44.64], [3.1, 0.23, 44.56], [0.56, 3.9, 44.56], [6.71, 4.87, 42.39], [4.28, 1.2, 42.38], [6.74, 0.22, 42.44], [4.24, 3.88, 42.44], [3.05, 4.83, 40.28], [0.6, 1.17, 40.27], [3.07, 0.19, 40.27], [0.59, 3.86, 40.28], [6.72, 4.83, 38.12], [4.27, 1.17, 38.12], [6.73, 0.19, 38.12], [4.26, 3.86, 38.12], [3.05, 4.83, 35.97], [0.6, 1.17, 35.97], [3.07, 0.19, 35.97], [0.59, 3.86, 35.97], [6.72, 4.83, 33.82], [4.27, 1.17, 33.81], [6.73, 0.19, 33.81], [4.26, 3.86, 33.82], [3.05, 4.83, 31.66], [0.6, 1.17, 31.66], [3.07, 0.19, 31.66], [0.59, 3.86, 31.66], [6.67, 4.81, 29.52], [4.31, 1.15, 29.52], [6.79, 0.17, 29.51], [4.2, 3.83, 29.51], [2.83, 4.88, 27.49], [0.84, 1.22, 27.49], [3.25, 0.18, 27.29], [0.41, 3.84, 27.29], [6.07, 5.09, 25.5], [4.92, 1.43, 25.5], [7.11, 0.1, 25.34], [3.89, 3.76, 25.34]], "largest_force_eV_per_A": 0.032}, "run_times": ["structure search with the learned potential PET-MAD and D3 (100 atoms): 93 s on 16 vCPUs (Intel Xeon).", "r²SCAN+rVV10 potentials and edges of a bulk crystal in our DFT code, 2 runs (2 to 4 atoms): 3 to 6 s each on 16 vCPUs (AMD EPYC).", "HSE06 band edges of a bulk crystal in our DFT code, 2 runs (2 to 4 atoms): 4 to 26 s each on 16 vCPUs (AMD EPYC, Intel Xeon).", "r²SCAN+rVV10 relaxation of a slab in our DFT code, 3 runs (44 to 100 atoms): 25 to 98 s each on 16 vCPUs (AMD EPYC, Intel Xeon).", "r²SCAN+rVV10 single point of a slab in our DFT code, 3 runs (44 to 100 atoms): 29 to 113 s each on 16 vCPUs (Intel Xeon)."]}